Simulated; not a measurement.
{"property": "binding of a point defect to a dislocation", "host": "Pt", "host_structure": "fcc", "dislocation": "1/2⟨110⟩ edge dislocation", "burgers_vector": "1/2⟨110⟩, 2.77 Å long", "line": "⟨112⟩", "glide_plane": "{111}", "defect": "Mg in place of Pt", "series": ["Substitutes for Pt, and its vacancy, at the 1/2⟨110⟩ edge dislocation in Pt, by defect", "Mg in place of Pt at the dislocations of Pt, by dislocation", "Substitutional Mg at the 1/2⟨110⟩ edge dislocation in fcc elements, by host"], "definition": "The defect's energy in the perfect crystal less that at its best place found at the core, each over the same cell without it, so that a positive value means attraction. The defect is defined by the atoms added and removed, and may take any shape.", "cell": "A periodic cell of 744 atoms, 9.6 Å long along the line, has two straight dislocations of opposite sign. Each lies 25 Å from the nearest other, and the cell was strained to cancel its mean normal stresses across the line, which leaves shear stresses of up to 0.5 GPa. Like dislocations repeat every 43 Å on a glide plane, which makes a split or spread core narrower than a lone one. One dislocation takes the defect.", "method": "Plane-wave PAW DFT in our DFT code, at 0 K, with no vibrations or spin–orbit coupling. Every run has a cutoff of 330 eV (the middle of its fade, and below the program's default for many elements), with our DFT code's larger frozen core for Pt, and Gaussian smearing of 0.25 eV. PBEsol relaxed the structures, at its own lattice. The values in r²SCAN and RPBE are single points on those, scaled to each one's own volume. Each supercell's energy follows our DFT code's search for lower electronic states, magnetic ones included. The reference is a perfect supercell of 288 atoms with the same length along the line. Forces are under 0.02 eV/Å, with the atoms over 11 Å across the line from the defect held, on a 1×1×2 k-mesh that is shifted by a quarter step. Half-shifted meshes of 2×2×7 and 3×3×7 in the two cells, run from the same moments with no new search, change PBEsol's binding by +0.01 eV, which is added to each method's value. They also decide between places within 0.08 eV.", "search": "At the core the learned potential PET-MAD made 47 relaxations, from unlike sites and from random leaps. DFT relaxed 6 structures: the lowest of those and some sites picked for their strain or bonding. The perfect crystal was searched likewise, with 1 in DFT.", "known_errors": "This kind of calculation narrowly missed its check against measurements. r²SCAN gave 9 of 13 bindings within a factor of 1.5 (median error 18%), while H in Al, N in Fe, O in Ta and Ag in Al were 36 to 70% too weak. Differences between like cases had 13 of 16 signs right, but a median error of 53%, where 50% was allowed. That covers only the hosts Al, Fe, Ni, Cu, Ag, Ta and W. In a test with embedded-atom potentials, this cell bound a vacancy 16% more strongly in Al and 26% more strongly in Cu than a cell over twice as wide. In 5 DFT repeats, a line at least half as long again changed the binding by 0.015 eV (3%) on average. In 11 random cases, a search twice as wide and from another seed changed none by over 0.03 eV (3%). On nine bindings in Al, Cu, Mo and W, eight of them in smaller cells, r²SCAN in VASP differed by 0.012 eV (2%) on average, and by at most 0.035 eV (9%). On 27 in Al, Nb and Ta it differed by 0.029 eV (4%) on average, and most for Fe, whose moments differed too: by 0.12 eV (14%) in Ta, and by 0.23 eV in Nb, where our DFT code found no binding. In 58 tests of r²SCAN, PBEsol and RPBE on small cells, these settings gave forces within 0.5% of those at 600 eV with the default cores.", "binding_energy_eV": {"PBEsol": 0.16, "r²SCAN": 0.1, "RPBE": 0.14}, "agreement": "All find attraction. They span 0.06 eV, or 45% of their mean size.", "by_place": {"about": "PBEsol's binding at each unlike place that it relaxed, on the relaxations' mesh, plus the finer meshes' change of the best place's binding. So the other rows can be 0.1 eV off.", "columns": ["x from the core's middle (Å)", "y", "the clean site's volume (% over the crystal's)", "nearest atoms", "binding (eV)"], "rows": [[-0.5, 1.3, 8.3, "12 Pt at 2.63–3.12 Å", 0.16], [7.8, -12.2, -0.1, "12 Pt at 2.74–2.77 Å", -0.02, "between the dislocations"], [-0.5, 5.6, 3.2, "12 Pt at 2.73–2.89 Å", -0.03], [-0.5, -3.3, -0.8, "12 Pt at 2.67–2.84 Å", -0.03], [-3.1, -0.9, -1.6, "11 Pt at 2.59–2.86 Å", -0.32], [3.5, -0.9, -1.5, "11 Pt at 2.60–2.83 Å", -0.35]]}, "structures_in_PBEsol": {"about": "Of the main states. Atoms are given in Å from the guest, with z along the line, and at the core y normal to {111}. The crystal's nearest neighbours are 2.77 Å apart. A Löwdin charge depends on its basis, and suits only a comparison of the two places.", "clean_core": {"atoms_unlike_the_crystal's_by_common_neighbour_analysis_in_4.80_ang_of_line": {"hcp": 6, "other": 8}}, "at_the_core": {"ang_from_the_core's_middle": 1.4, "side": "away from the extra half-plane (stretched)", "clean_site's_Voronoi_volume_percent_over_the_crystal's": 8.3, "nearest_atoms": "12 Pt at 2.63–3.12 Å", "ang_off_its_site": 0.04, "host_atoms_that_moved_over_0.3_bonds": 0, "Lowdin_charge_e": 1.15, "moment_added_to_the_cell_muB": 0.0, "atoms": ["Mg 0.00 0.00 0.00", "Pt 0.06 -2.22 -1.39", "Pt 1.50 2.16 0.64", "Pt -1.48 2.17 0.61", "Pt 0.01 2.13 -1.77", "Pt -1.25 -2.25 1.06", "Pt 1.36 -2.24 1.04", "Pt -1.61 0.05 2.35", "Pt 1.58 0.04 2.41", "Pt 1.56 0.02 -2.45", "Pt -1.58 0.04 -2.50", "Pt 3.08 0.05 -0.10", "Pt -3.11 0.09 -0.16", "Pt -2.54 -2.25 -1.29", "Pt 0.00 2.15 3.03", "Pt 2.66 -2.28 -1.32", "Pt 0.06 -2.25 3.41", "Pt 3.01 2.19 -1.80"]}, "in_the_perfect_crystal": {"nearest_atoms": "12 Pt at 2.75 Å", "ang_off_its_site": 0.0, "host_atoms_that_moved_over_0.3_bonds": 0, "Lowdin_charge_e": 1.14, "moment_added_to_the_cell_muB": 0.0, "atoms": ["Mg 0.00 0.00 0.00", "Pt -2.75 0.00 0.00", "Pt 2.75 0.00 0.00", "Pt 0.00 2.25 -1.59", "Pt 0.00 -2.25 1.59", "Pt 1.38 2.25 0.80", "Pt -1.38 -2.25 -0.80", "Pt -1.38 2.25 0.80", "Pt 1.38 -2.25 -0.80", "Pt 1.37 0.00 -2.39", "Pt -1.37 0.00 2.39", "Pt -1.38 0.00 -2.39", "Pt 1.38 0.00 2.39", "Pt -2.77 -2.26 1.60", "Pt -2.77 2.26 -1.60", "Pt 2.77 2.26 -1.60", "Pt 2.77 -2.26 1.60", "Pt 0.00 2.26 3.20", "Pt 0.00 -2.26 -3.20"]}}, "run_times": ["PBEsol relaxation of the host alone in the dipole's cell, with a search for lower electronic states, in our DFT code (744 atoms): 290 s on one H100.", "a search of a defect's sites and shapes, with the learned potential PET-MAD, 2 runs (288 to 744 atoms): 152 to 292 s each on 16 vCPUs (AMD EPYC 9755).", "PBEsol relaxation of the defect in the dipole's cell, with a search for lower electronic states, in our DFT code, 6 runs (744 atoms): 238 to 270 s each on one H100.", "PBEsol single point of the host alone in the dipole's cell, on a finer mesh, in our DFT code (744 atoms): 273 s on one H100.", "PBEsol single point of the defect in the dipole's cell, on a finer mesh, in our DFT code (744 atoms): 303 s on one H100.", "r²SCAN single point of the defect in the dipole's cell, with a search for lower electronic states, in our DFT code (744 atoms): 402 s on one H100.", "r²SCAN single point of the host alone in the dipole's cell, with a search for lower electronic states, in our DFT code (744 atoms): 395 s on one H100.", "RPBE single point of the defect in the dipole's cell, with a search for lower electronic states, in our DFT code (744 atoms): 223 s on one H100.", "RPBE single point of the host alone in the dipole's cell, with a search for lower electronic states, in our DFT code (744 atoms): 213 s on one H100.", "PBEsol relaxation of the host alone in the perfect supercell, with a search for lower electronic states, in our DFT code (288 atoms): 32 s on one H100.", "PBEsol relaxation of the defect in the perfect supercell, with a search for lower electronic states, in our DFT code (288 atoms): 41 s on one H100.", "PBEsol single point of the host alone in the perfect supercell, on a finer mesh, in our DFT code (288 atoms): 36 s on one H100.", "PBEsol single point of the defect in the perfect supercell, on a finer mesh, in our DFT code (288 atoms): 34 s on one H100.", "r²SCAN single point of the defect in the perfect supercell, with a search for lower electronic states, in our DFT code (288 atoms): 62 s on one H100.", "r²SCAN single point of the host alone in the perfect supercell, with a search for lower electronic states, in our DFT code (288 atoms): 52 s on one H100.", "RPBE single point of the defect in the perfect supercell, with a search for lower electronic states, in our DFT code (288 atoms): 30 s on one H100.", "RPBE single point of the host alone in the perfect supercell, with a search for lower electronic states, in our DFT code (288 atoms): 32 s on one H100."]}